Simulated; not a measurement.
{"series": "Ordered monolayers: R = 12,12,12-trifluorododecyl; bare W(110); 3.54 molecules per nm²", "what_changes": "the head", "about": "These values are gathered from the members' own records, and the series may have further members that aren't given here. A pair of members is compared in the methods that have both. The methods disagree on it if two put it in opposite orders, each by more than any stated margin, and it's otherwise too close to tell if one is within that margin. Signs are counted likewise. A percentage is null where the mean size is within the margin. Agreement between methods doesn't show that they're right.", "quantities": [{"quantity": "the energy of the equation, per molecule, in eV", "members": [{"member": "R–COOH → RCOO* + ½ H₂", "note": "A carboxylate has bent over, and binds through its carbon too, with two single C–O bonds. Its dipole is unlike the upright form's.", "rev-vdW-DF2": -3.29, "r²SCAN+rVV10": -3.44, "optB88-vdW": -3.71, "BEEF-vdW": -2.57}, {"member": "R–PO(OH)₂ → RPO₃H* + ½ H₂", "rev-vdW-DF2": -3.61, "r²SCAN+rVV10": -3.83, "optB88-vdW": -4.13, "BEEF-vdW": -3.11}, {"member": "R–SH → RS* + ½ H₂", "rev-vdW-DF2": -3.39, "r²SCAN+rVV10": -3.62, "optB88-vdW": -3.7, "BEEF-vdW": -2.99}], "agreement": {"margin": 0.1, "r²SCAN+rVV10 against rev-vdW-DF2": {"on_each_member's_sign": {"agree": 3, "disagree": 0}, "on_each_pair's_order": {"agree": 2, "disagree": 0, "too_close_to_tell": 1}, "mean_difference": -0.2, "mean_absolute_difference_as_percent_of_the_mean_size": 5.8, "mean_absolute_difference_in_changes_between_members_as_percent_of_their_mean_size": 25.0}, "optB88-vdW against rev-vdW-DF2": {"on_each_member's_sign": {"agree": 3, "disagree": 0}, "on_each_pair's_order": {"agree": 2, "disagree": 0, "too_close_to_tell": 1}, "mean_difference": -0.417, "mean_absolute_difference_as_percent_of_the_mean_size": 12.1, "mean_absolute_difference_in_changes_between_members_as_percent_of_their_mean_size": 65.6}, "BEEF-vdW against rev-vdW-DF2": {"on_each_member's_sign": {"agree": 3, "disagree": 0}, "on_each_pair's_order": {"agree": 2, "disagree": 0, "too_close_to_tell": 1}, "mean_difference": 0.54, "mean_absolute_difference_as_percent_of_the_mean_size": 15.7, "mean_absolute_difference_in_changes_between_members_as_percent_of_their_mean_size": 100.0}}}, {"quantity": "the change of work function, in eV"}]}